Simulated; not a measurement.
{"formula": "SrGa3Al9O19", "space_group": "P6_3/mmc", "property": "effective masses", "method": {"name": "r²SCAN without spin–orbit coupling or phonons, as the bare bands' conductivity masses, averaged over each edge's carriers at 300 K", "program": "The DFT code and BoltzTraP2 26.3.1", "known_error": "We have no test on bands as narrow as its holes', whose masses depend strongly on the functional, and whose real carriers often hop as small polarons, while in our tests the electrons' masses of 12 semiconductors were 8% off HSE06's."}, "notes": ["A carrier's mass is the harmonic mean over directions.", "The distance to the next band is the least at one k-point, among the states within 0.1 eV of the edge.", "Values are capped at 50 mₑ. A heavier mass is only rough, and the interpolation's noise can make it far too light.", "The remaining notes are on the crystal's structure and ground state.", "The gap in r²SCAN is typically 20 to 30% too narrow, by our tests."], "structure": {"cell": {"a": 5.617, "c": 22.149}, "sites": [["Sr", "2c", "1/3", "2/3", 0.25], ["Ga", "2b", 0, 0, 0.25], ["Ga", "4f", "1/3", "2/3", 0.528], ["Al", "2a", 0, 0, 0], ["Al", "4f", "1/3", "2/3", 0.6901], ["Al", "12k", 0.1682, 0.3364, 0.1093], ["O", "4e", 0, 0, 0.1485], ["O", "4f", "1/3", "2/3", 0.0571], ["O", "6h", 0.8137, 0.6274, 0.25], ["O", "12k", 0.1509, 0.3018, 0.5527], ["O", "12k", 0.4978, 0.9956, 0.1483]], "relaxed_in": "r²SCAN", "starting_structure": "a guess, made by putting other elements into another crystal's structure, and relaxing or resizing it with learned potentials"}, "values": {"electron_mass_mₑ": 0.48, "electron_masses_by_direction_mₑ": {"in the ab plane": 0.42, "along c": 0.68}, "electron_density_of_states_mass_mₑ": 0.48, "effective_density_of_conduction_states_at_300_K_per_cm3": 8.4e+18, "conduction_bottom_at": "Γ", "distance_to_the_next_conduction_band_eV": 0.01, "hole_mass_mₑ": 3.1, "hole_masses_by_direction_mₑ": {"in the ab plane": 2.1, "along c": "over 50"}, "hole_density_of_states_mass_mₑ": 3.7, "effective_density_of_valence_states_at_300_K_per_cm3": 1.8e+20, "valence_top_at": "Γ", "distance_to_the_next_valence_band_eV": 0.0}, "ground_state": {"method": "r²SCAN", "program": "dft", "energy_above_hull_meV_per_atom": 0, "magnetic_order": "none"}, "notes_on_the_results": {"notes": ["Holes, whose edge lies at Γ: 2.09 mₑ in the ab plane and 2800 along c, with a harmonic mean of 3.13. Their density-of-states mass, with all bands and valleys, is 3.67 mₑ. Two bands meet at the edge, to within 5 meV.", "The remaining notes are on the crystal's structure and ground state.", "The crystal's relaxation began in space group P6_3mc with 64 atoms in the primitive cell, and ended within 0.03 Å of the higher symmetry of space group P6_3/mmc."]}, "run_times": {"this_property": ["r²SCAN single point with band energies, 6 runs (64 atoms, 16 k-points): from 22 s (bands at 20 k-points) to 4.6 min (bands at 320 k-points) on 16 vCPUs (AMD EPYC), summing to 11 min.", "BoltzTraP2, band interpolation and Boltzmann transport (64 atoms, 11 bands, 115 irreducible k-points): 9 s on 4 vCPUs (AMD EPYC).", "Together these used 3.0 vCPU-hours."]}}